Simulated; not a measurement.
{"material": "P4₂/nmc HgI₂(001) on I-42d SiO₂(001)", "family": "junctions of semiconductors and insulators", "design": {"substrate": "SiO2 I-42d", "film": "HgI2", "fit": 1}, "method": "One abrupt interface between two stoichiometric slabs in vacuum, at 0 K, with the film strained to the substrate. Indices are on the axes of each space group's standard setting. Each crystal was relaxed beforehand in r²SCAN+rVV10 in VASP. The learned potential PET-MAD ranked its faces and endings, and with D3 chose the arrangement, and but for magnetic metals and some other magnets set the film's thinning and inner displacements and each slab's far face, which DFT holds as they are. r²SCAN+rVV10 in our DFT code (PAW, 480 eV, dipole correction) relaxed up to 6 Å on each side of the interface, and the same atoms of each slab alone, for up to three pairs of endings. The values are those of the pair with the highest work of separation less the cost of its two cuts, which is the potential's less what the bare slabs gain in DFT. That pair's bare substrate is then looked up in a table, made once beforehand, of the slabs that this library's calculations relaxed for the same cut of that face. The lowest in the same cell and on the same k-mesh is taken, unless one on another mesh, or in a smaller cell that tiles this one, is clearly lower. Any with more paired anions is passed over. The table's slab is run as it stands, in this cell and on this k-mesh, and here it's 0.95 J/m² lower than the search's own. So the work of separation, the substrate's bare levels and the dipole are that slab's. The bare film is the search's own, and may not be its lowest. The film is then joined to that slab again, as it is wherever under 0.5 J/m² of work is left. On that build the new cell ends 0.27 J/m² below the first, so it's reported, and its positions from the learned potential are that placing's. The single points of both bare slabs are then that build's too, as are the bulk runs that line the slabs up. HSE06's edges are from an earlier build, and keep the places that they have there against the middle of r²SCAN+rVV10's gap. Band edges are those of the unstrained bulk crystals in HSE06, plus any spin–orbit shift, lined up by the atoms' potentials in each slab's middle, and followed to the interface along any field there. The spin–orbit shifts of HgI₂ are from r²SCAN in VASP.", "check_against_measurements": {"summary": "The valence offsets were compared with published measurements on 103 pairs, whatever face was measured, and the conduction offsets on 40, many of them derived from measured gaps. They were 0.91 and 0.93 eV off (root mean square). Half of the valence offsets were within 0.38 eV, but 19 missed by over 1 eV, and the worst by 3.9 eV. Sorted afterwards, those with a face that is said to be made neutral by a partly filled plane, or with a warning of a field, did no better than predicting no change, and those with a gap of over 6 eV were about 1.2 eV off. The work and the dipole are unchecked. About a fifth of the library was added after this comparison: most of its magnets, ordered alloys and semimetals, every crystal of over 24 atoms, and those with Pr, Nd or a noble gas.", "properties": {"valence offset": {"bar": "missed, with a mean error in a change of 0.92 eV, against a bar of 0.35 and 1.76 for predicting no change", "least_change_taken_as_resolved": "0.95 eV"}, "conduction offset": {"bar": "missed, with a mean error in a change of 0.70 eV, against a bar of 0.35 and 1.42 for predicting no change", "least_change_taken_as_resolved": "0.95 eV"}}}, "known_limit": "Our DFT code often warns that a k-mesh, which is shifted off Γ, lacks the crystal's symmetry. For 107 bulk crystals with that warning, the HSE06 gaps were within 0.1 eV of VASP's. Its effect on the slabs is untested.", "warnings": ["Nothing tests how far the two crystals would react in time, or whether this interface could be grown. Other faces, endings or oxygen contents can give very different values."], "caution": "Some of these results are doubtful; see the notes after them.", "substrate": {"formula": "SiO2", "space_group": "I-42d", "lattice_lengths_A": [4.886, 4.886, 7.298], "face": "(001)", "cells_in_the_ending": 1, "outer_planes_before_relaxing": "O, Si at 0.9 Å, O₂ at 1.8 Å, Si at 2.7 Å (the cut goes through a plane of O₂, and leaves it partly filled, with O)", "on_the_relaxed_bare_face": "each element's outermost atom lies at a depth of 0.0 Å for O and 1.1 Å for Si", "hse06_gap_eV": 7.83, "r2scan_rvv10_gap_without_spin_orbit_coupling_eV": 6.54, "spin_orbit_coupling_included": false, "bare_ionisation_energy_eV": 9.78, "bare_electron_affinity_eV": 1.96}, "film": {"formula": "HgI2", "space_group": "P4_2/nmc", "lattice_lengths_A": [4.403, 4.403, 12.571], "face": "(001)", "cells_in_the_ending": 1, "outer_planes_before_relaxing": "I, Hg at 1.8 Å", "on_the_relaxed_bare_face": "each element's outermost atom lies at a depth of 0.0 Å for I and 1.8 Å for Hg", "note": "The lattice lengths are the unstrained crystal's, and the bare levels the strained film's.", "hse06_gap_eV": 1.77, "r2scan_rvv10_gap_without_spin_orbit_coupling_eV": 1.47, "spin_orbit_coupling_included": true, "bare_ionisation_energy_eV": 6.23, "bare_electron_affinity_eV": 4.46}, "fit": "5 cells of HgI₂(001) on 4 of SiO₂(001), with [2-10] along [100], in 95.5 Å² and 180 atoms; the film is strained by −0.7% and −0.7% in the plane and +1.1% along its normal", "values": {"valence_offset_eV": 3.59, "conduction_offset_eV": -2.47, "work_of_separation_J_per_m2": 0.14, "shortest_distance_across_A": 3.26, "interface_dipole_eV": 0.03, "alignment": "straddling (type I), with the lower conduction edge in HgI₂ and the higher valence edge in HgI₂"}, "standard_errors": {}, "definitions": {"valence_offset_eV": "The film's valence edge less the substrate's.", "conduction_offset_eV": "The film's conduction edge less the substrate's.", "work_of_separation_J_per_m2": "The energy to part the interface into two relaxed slabs, with the film still strained.", "shortest_distance_across_A": "The shortest distance between an atom of the substrate and one of the film.", "interface_dipole_eV": "How far joining raises the film's levels against the substrate's, from where a common vacuum level puts them."}, "search": ["the learned potential PET-MAD, with D3's dispersion, relaxed 32 placings, and has a work of separation of 0.78 J/m² for the first joined cell, against its own bare slabs", "SiO₂ ends, before relaxing and in one cell of its face, in O, Si at 0.9 Å, O₂ at 1.8 Å, Si at 2.7 Å (the cut goes through a plane of O₂, and leaves it partly filled, with O)", "HgI₂ ends, before relaxing and in one cell of its face, in I, Hg at 1.8 Å"], "other_endings": [], "bonding": "shortest distance across 3.26 Å (I–O, the film's atom first); contacts within 1.17 times their covalent radii and 0.7 Å of both atoms' shortest: none", "structure": {"cell_A": [[9.771, 0.0, 0.0], [0.0, 9.771, 0.0], [0.0, 0.0, 56.0]], "symbols": "O Si O O Si O O Si O O Si O O Si O O Si O O Si O O Si O O Si O O Si O O Si O O Si O O Si O O Si O O Si O O Si O O Si O O Si O O Si O O Si O O Si O O Si O O Si O O Si O O Si O O Si O O Si O O Si O O Si O O Si O O Si O O Si O O Si O O Si O O Si O O Si O O Si O O Si O O Si O O Si O I Hg I I Hg I I Hg I I Hg I I Hg I I Hg I I Hg I I Hg I I Hg I I Hg I I Hg I I Hg I I Hg I I Hg I I Hg I I Hg I I Hg I I Hg I I Hg I I Hg I", "substrate_atoms": 120, "positions_from_the_learned_potential_A": [[2.18, 3.16, 6.89], [2.69, 4.27, 7.77], [4.2, 4.53, 8.19], [1.79, 0.42, 8.63], [0.33, 0.2, 9.31], [4.63, 1.56, 9.93], [0.55, 4.0, 10.49], [0.06, 2.61, 11.12], [1.2, 1.95, 12.05], [3.63, 2.93, 11.99], [2.44, 2.44, 12.95], [1.92, 3.66, 13.87], [2.97, 1.22, 13.87], [2.44, 4.89, 14.78], [3.66, 4.36, 15.69], [1.22, 0.53, 15.69], [0.0, 0.0, 16.6], [4.36, 1.22, 17.52], [0.53, 3.66, 17.52], [0.0, 2.44, 18.43], [1.21, 2.05, 19.44], [3.67, 2.87, 19.41], [2.42, 2.55, 20.38], [2.13, 3.89, 21.25], [2.68, 1.43, 21.53], [2.64, 5.09, 22.19], [4.07, 4.93, 22.93], [0.87, 9.72, 22.99], [9.64, 8.46, 23.12], [1.62, 5.37, 23.41], [2.18, 8.05, 6.89], [2.69, 9.16, 7.77], [4.2, 9.41, 8.19], [1.79, 5.3, 8.63], [0.33, 5.08, 9.31], [4.63, 6.45, 9.93], [0.55, 8.88, 10.49], [0.06, 7.49, 11.12], [1.2, 6.84, 12.05], [3.63, 7.82, 11.99], [2.44, 7.33, 12.95], [1.92, 8.55, 13.87], [2.97, 6.11, 13.87], [2.44, 0.0, 14.78], [3.66, 9.24, 15.69], [1.22, 5.41, 15.69], [0.0, 4.89, 16.6], [4.36, 6.11, 17.52], [0.53, 8.55, 17.52], [0.0, 7.33, 18.43], [1.26, 6.77, 19.25], [3.69, 7.86, 19.33], [2.37, 7.47, 20.16], [1.88, 8.9, 20.72], [2.77, 6.4, 21.28], [2.19, 9.76, 22.04], [3.29, 9.06, 22.97], [0.25, 7.27, 22.03], [0.22, 6.12, 23.24], [9.68, 7.33, 24.35], [7.06, 3.16, 6.89], [7.57, 4.27, 7.77], [9.09, 4.53, 8.19], [6.67, 0.42, 8.63], [5.22, 0.2, 9.31], [9.51, 1.56, 9.93], [5.44, 4.0, 10.49], [4.94, 2.61, 11.12], [6.08, 1.95, 12.05], [8.51, 2.93, 11.99], [7.33, 2.44, 12.95], [6.8, 3.66, 13.87], [7.86, 1.22, 13.87], [7.33, 4.89, 14.78], [8.55, 4.36, 15.69], [6.11, 0.53, 15.69], [4.89, 0.0, 16.6], [9.24, 1.22, 17.52], [5.41, 3.66, 17.52], [4.89, 2.44, 18.43], [6.1, 2.05, 19.44], [8.56, 2.87, 19.41], [7.31, 2.55, 20.38], [7.02, 3.89, 21.25], [7.56, 1.43, 21.53], [7.53, 5.09, 22.19], [8.95, 4.93, 22.93], [5.75, 9.72, 22.99], [4.75, 8.46, 23.12], [6.51, 5.37, 23.41], [7.06, 8.05, 6.89], [7.57, 9.16, 7.77], [9.09, 9.41, 8.19], [6.67, 5.3, 8.63], [5.22, 5.08, 9.31], [9.51, 6.45, 9.93], [5.44, 8.88, 10.49], [4.94, 7.49, 11.12], [6.08, 6.84, 12.05], [8.51, 7.82, 11.99], [7.33, 7.33, 12.95], [6.8, 8.55, 13.87], [7.86, 6.11, 13.87], [7.33, 0.0, 14.78], [8.55, 9.24, 15.69], [6.11, 5.41, 15.69], [4.89, 4.89, 16.6], [9.24, 6.11, 17.52], [5.41, 8.55, 17.52], [4.89, 7.33, 18.43], [6.14, 6.77, 19.25], [8.57, 7.86, 19.33], [7.26, 7.47, 20.16], [6.77, 8.9, 20.72], [7.65, 6.4, 21.28], [7.07, 9.76, 22.04], [8.17, 9.06, 22.97], [5.14, 7.27, 22.03], [5.11, 6.12, 23.24], [4.8, 7.33, 24.35], [3.04, 1.05, 49.11], [4.99, 2.04, 47.32], [5.96, 0.08, 45.54], [3.03, 1.05, 42.84], [4.0, 8.87, 41.05], [5.96, 0.07, 39.26], [3.03, 1.05, 36.49], [4.98, 2.03, 34.7], [5.96, 0.07, 32.91], [3.02, 1.06, 30.22], [4.06, 8.95, 28.44], [6.05, 0.03, 26.65], [4.99, 6.91, 49.11], [6.95, 7.9, 47.32], [7.92, 5.94, 45.54], [4.98, 6.91, 42.84], [5.96, 4.96, 41.05], [7.91, 5.94, 39.26], [4.98, 6.91, 36.49], [6.93, 7.89, 34.7], [7.91, 5.94, 32.91], [4.97, 6.93, 30.22], [6.01, 5.04, 28.44], [8.0, 5.89, 26.66], [8.9, 8.86, 49.11], [1.08, 0.08, 47.32], [2.06, 7.9, 45.54], [8.89, 8.87, 42.84], [0.09, 6.91, 41.05], [2.05, 7.89, 39.26], [8.89, 8.87, 36.49], [1.07, 0.07, 34.7], [2.05, 7.89, 32.91], [8.88, 8.88, 30.22], [0.15, 6.99, 28.44], [2.14, 7.85, 26.66], [1.09, 4.96, 49.11], [3.04, 5.94, 47.32], [4.01, 3.99, 45.54], [1.07, 4.96, 42.84], [2.05, 3.01, 41.05], [4.0, 3.98, 39.26], [1.07, 4.96, 36.49], [3.03, 5.94, 34.7], [4.0, 3.98, 32.91], [1.06, 4.97, 30.22], [2.11, 3.09, 28.44], [4.09, 3.94, 26.66], [6.95, 3.0, 49.11], [8.9, 3.99, 47.32], [0.1, 2.03, 45.54], [6.93, 3.01, 42.84], [7.91, 1.05, 41.05], [0.09, 2.03, 39.26], [6.93, 3.01, 36.49], [8.89, 3.98, 34.7], [0.09, 2.03, 32.91], [6.92, 3.02, 30.22], [7.97, 1.13, 28.44], [0.19, 1.99, 26.66]], "relaxed_positions_A": [[2.18, 3.16, 6.89], [2.69, 4.27, 7.77], [4.2, 4.53, 8.19], [1.79, 0.42, 8.63], [0.33, 0.2, 9.31], [4.63, 1.56, 9.93], [0.55, 4.0, 10.49], [0.06, 2.61, 11.12], [1.2, 1.95, 12.05], [3.63, 2.93, 11.99], [2.44, 2.44, 12.95], [1.92, 3.66, 13.87], [2.97, 1.22, 13.87], [2.44, 4.89, 14.78], [3.66, 4.36, 15.69], [1.22, 0.53, 15.69], [0.0, 0.0, 16.6], [4.36, 1.22, 17.52], [0.53, 3.66, 17.52], [0.0, 2.44, 18.43], [1.21, 2.05, 19.44], [3.67, 2.88, 19.42], [2.42, 2.55, 20.38], [2.13, 3.88, 21.26], [2.69, 1.43, 21.53], [2.64, 5.09, 22.19], [4.06, 4.93, 22.93], [0.85, 9.73, 22.98], [9.63, 8.46, 23.11], [1.62, 5.38, 23.41], [2.18, 8.05, 6.89], [2.69, 9.16, 7.77], [4.2, 9.41, 8.19], [1.79, 5.3, 8.63], [0.33, 5.08, 9.31], [4.63, 6.45, 9.93], [0.55, 8.88, 10.49], [0.06, 7.49, 11.12], [1.2, 6.84, 12.05], [3.63, 7.82, 11.99], [2.44, 7.33, 12.95], [1.92, 8.55, 13.87], [2.97, 6.11, 13.87], [2.44, 0.0, 14.78], [3.66, 9.24, 15.69], [1.22, 5.41, 15.69], [0.0, 4.89, 16.6], [4.36, 6.11, 17.52], [0.53, 8.55, 17.52], [0.0, 7.33, 18.43], [1.26, 6.77, 19.24], [3.69, 7.86, 19.33], [2.38, 7.47, 20.16], [1.88, 8.89, 20.72], [2.76, 6.4, 21.28], [2.18, 9.76, 22.04], [3.28, 9.05, 22.99], [0.24, 7.27, 22.03], [0.22, 6.12, 23.23], [9.67, 7.33, 24.33], [7.06, 3.16, 6.89], [7.57, 4.27, 7.77], [9.09, 4.53, 8.19], [6.67, 0.42, 8.63], [5.22, 0.2, 9.31], [9.51, 1.56, 9.93], [5.44, 4.0, 10.49], [4.94, 2.61, 11.12], [6.08, 1.95, 12.05], [8.51, 2.93, 11.99], [7.33, 2.44, 12.95], [6.8, 3.66, 13.87], [7.86, 1.22, 13.87], [7.33, 4.89, 14.78], [8.55, 4.36, 15.69], [6.11, 0.53, 15.69], [4.89, 0.0, 16.6], [9.24, 1.22, 17.52], [5.41, 3.66, 17.52], [4.89, 2.44, 18.43], [6.1, 2.05, 19.44], [8.56, 2.88, 19.41], [7.31, 2.55, 20.38], [7.01, 3.89, 21.25], [7.57, 1.43, 21.53], [7.52, 5.09, 22.19], [8.95, 4.92, 22.92], [5.73, 9.73, 22.97], [4.75, 8.46, 23.13], [6.5, 5.37, 23.42], [7.06, 8.05, 6.89], [7.57, 9.16, 7.77], [9.09, 9.41, 8.19], [6.67, 5.3, 8.63], [5.22, 5.08, 9.31], [9.51, 6.45, 9.93], [5.44, 8.88, 10.49], [4.94, 7.49, 11.12], [6.08, 6.84, 12.05], [8.51, 7.82, 11.99], [7.33, 7.33, 12.95], [6.8, 8.55, 13.87], [7.86, 6.11, 13.87], [7.33, 0.0, 14.78], [8.55, 9.24, 15.69], [6.11, 5.41, 15.69], [4.89, 4.89, 16.6], [9.24, 6.11, 17.52], [5.41, 8.55, 17.52], [4.89, 7.33, 18.43], [6.15, 6.77, 19.24], [8.57, 7.86, 19.33], [7.26, 7.47, 20.16], [6.76, 8.89, 20.71], [7.64, 6.4, 21.28], [7.06, 9.76, 22.03], [8.16, 9.06, 22.97], [5.13, 7.27, 22.05], [5.1, 6.12, 23.25], [4.8, 7.33, 24.36], [3.06, 1.05, 49.15], [5.01, 2.04, 47.36], [5.98, 0.08, 45.58], [3.04, 1.06, 42.88], [4.02, 8.87, 41.09], [5.97, 0.08, 39.3], [3.04, 1.06, 36.53], [4.99, 2.03, 34.74], [5.97, 0.08, 32.95], [3.04, 1.08, 30.19], [4.09, 8.92, 28.44], [6.07, 0.06, 26.66], [5.01, 6.91, 49.15], [6.96, 7.9, 47.36], [7.93, 5.95, 45.58], [4.99, 6.92, 42.88], [5.97, 4.97, 41.09], [7.93, 5.94, 39.3], [4.99, 6.92, 36.53], [6.95, 7.9, 34.74], [7.93, 5.94, 32.95], [4.98, 6.93, 30.24], [5.98, 5.0, 28.47], [7.94, 5.91, 26.7], [8.92, 8.87, 49.15], [1.1, 0.09, 47.36], [2.07, 7.9, 45.58], [8.9, 8.87, 42.88], [0.11, 6.92, 41.09], [2.06, 7.9, 39.3], [8.9, 8.87, 36.53], [1.09, 0.08, 34.74], [2.06, 7.9, 32.95], [8.9, 8.89, 30.2], [0.14, 6.99, 28.4], [2.17, 7.87, 26.68], [1.1, 4.96, 49.15], [3.05, 5.95, 47.36], [4.02, 3.99, 45.58], [1.09, 4.97, 42.88], [2.06, 3.01, 41.09], [4.02, 3.99, 39.3], [1.09, 4.97, 36.53], [3.04, 5.94, 34.74], [4.02, 3.99, 32.95], [1.07, 4.97, 30.18], [2.1, 3.07, 28.4], [4.09, 3.96, 26.62], [6.96, 3.01, 49.15], [8.91, 3.99, 47.36], [0.12, 2.04, 45.58], [6.95, 3.01, 42.88], [7.93, 1.06, 41.09], [0.11, 2.03, 39.3], [6.95, 3.01, 36.53], [8.9, 3.99, 34.74], [0.11, 2.03, 32.95], [6.93, 3.0, 30.23], [8.0, 1.14, 28.43], [0.17, 2.01, 26.59]], "largest_force_eV_per_A": 0.024}, "notes_on_the_results": {"warnings": ["SiO₂'s bare levels, and so the dipole, are those of its partly filled plane, and may be far from a real surface's. So may the line-up, where the crystals hardly bond.", "The joined cell has rearranged, moving an atom of O in SiO₂ by 2.5 Å, and another search could end elsewhere.", "Alone, the slab of SiO₂ has rearranged, moving an atom of O by 2.5 Å, much as in the joined cell. Its bare levels are that slab's, and the work is measured against it.", "The comparison with measurements had each search's own bare slabs and joined cell, so it doesn't test a work that is found this way."]}, "run_times": ["structure search with the learned potential PET-MAD and D3 (180 atoms): 806 s on 16 vCPUs (AMD EPYC).", "r²SCAN+rVV10 potentials and edges of a bulk crystal in our DFT code, 2 runs (6 atoms): 5 to 6 s each on 16 vCPUs (AMD EPYC).", "HSE06 band edges of a bulk crystal in our DFT code, 2 runs (6 atoms): 8 to 13 s each on 16 vCPUs (AMD EPYC).", "r²SCAN+rVV10 relaxation of a slab in our DFT code, 3 runs (60 to 180 atoms): 77 to 355 s each on 16 vCPUs (AMD EPYC, Intel Xeon).", "r²SCAN+rVV10 single point of a slab in our DFT code, 3 runs (60 to 180 atoms): 42 to 215 s each on 16 vCPUs (AMD EPYC, Intel Xeon).", "r²SCAN+rVV10 single point of the table's slab in our DFT code (120 atoms): 38 s on 16 vCPUs (Intel Xeon).", "r²SCAN+rVV10 single point of a slab in our DFT code, 2 runs (180 atoms): 98 to 338 s each on 16 vCPUs (AMD EPYC, Intel Xeon).", "r²SCAN+rVV10 single point of a slab in our DFT code, 2 runs (60 to 120 atoms): 34 to 194 s each on 8 vCPUs (AMD EPYC, Intel Xeon).", "potentials and band edges of a bulk crystal in our DFT code, in r²SCAN+rVV10, 2 runs (6 atoms): 9 to 13 s each on 16 vCPUs (AMD EPYC, Intel Xeon).", "search of a film's placings with the learned potential PET-MAD and D3 (180 atoms): 147 s on 16 vCPUs (AMD EPYC).", "r²SCAN+rVV10 relaxation of a slab in our DFT code (180 atoms): 645 s on 16 vCPUs (Intel Xeon).", "HSE06 band edges of SiO₂, at listed points and over the zone, in our DFT code (6 atoms): 9 s on 16 vCPUs (AMD EPYC).", "HSE06 band edges of HgI₂, at listed points and over the zone, in our DFT code (6 atoms): 14 s on 16 vCPUs (AMD EPYC)."]}